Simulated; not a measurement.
{"material": "C2/m Ni₃Sn₄(001) on P2₁/c SrNb₂O₆(011)", "family": "metals on semiconductors and insulators", "design": {"substrate": "SrNb2O6", "film": "Ni3Sn4", "fit": 1}, "method": "One abrupt interface between two stoichiometric slabs in vacuum, at 0 K, with the film strained to the substrate. Indices are on the axes of each space group's standard setting. Each crystal was relaxed beforehand in r²SCAN+rVV10 in VASP. The learned potential PET-MAD ranked its faces and endings, and with D3 chose the arrangement, and but for magnetic metals and some other magnets set the film's thinning and inner displacements and each slab's far face, which DFT holds as they are. r²SCAN+rVV10 in our DFT code (PAW, 480 eV, dipole correction) relaxed up to 6 Å on each side of the interface, and the same atoms of each slab alone, for up to three pairs of endings. The values are those of the pair with the highest work of separation less the cost of its two cuts, which is the potential's less what the bare slabs gain in DFT. Band edges are those of the unstrained bulk crystals in HSE06, plus any spin–orbit shift from r²SCAN in VASP, lined up by the atoms' potentials in each slab's middle, and followed to the interface along any field there.", "check_against_measurements": {"summary": "The barriers were compared with published measurements on 249 pairs, whatever face was measured and with a pair's two barriers related by its measured gap, and were 0.45 eV off for electrons and 0.53 for holes (root mean square), with the largest misses on wide gaps. Their differences between two substrates under one metal beat predicting none, though for electrons only narrowly without the gaps of over 5 eV, but those between two metals on one substrate didn't: they were 0.44 eV off against 0.38, though 70% of those measured at 0.2 eV or more had the right sign. The works were compared with those of 62 pairs, mostly from liquid drops on ceramics or glass and then raised by 28% (the median by which the solid metals' calculated surface energies exceed their liquids' measured surface tensions), and were 0.76 J/m² too high on average, most of all on nitrides, SiC and diamond, and their differences were worse than predicting none (1.04 against 0.54 J/m²). The dipole is unchecked. Where two metals' barriers were calculated to differ by 0.65 eV or more, the measured difference was typically a third of that, so a ranking of metals is the calculation's, and may not hold in real contacts. The 25 electron barriers that were calculated at 0.6 eV or less, with 1.5 eV or more for holes, were 0.5 eV too low on average. About a fifth of the library was added after this comparison: most of its magnets, ordered alloys and semimetals, every crystal of over 24 atoms, and those with Pr, Nd or a noble gas. Eleven electron barriers with those metals, seven of them Cr's, were then 0.77 eV off, or 0.43 without Cr on BN, which was 2.2 eV too low. Three more were stopped unfinished.", "properties": {"electron barrier": {"bar": "missed, with an error in a change of substrate of 0.63 eV, against a bar of 0.40 and 1.31 for predicting no change", "least_change_taken_as_resolved": "0.65 eV"}, "hole barrier": {"bar": "missed, with an error in a change of substrate of 0.80 eV, against a bar of 0.40 and 1.71 for predicting no change", "least_change_taken_as_resolved": "0.8 eV"}}, "failed": {"a barrier's change between two metals on one substrate": "an error of 0.44 eV, against a bar of 0.40 and 0.38 for predicting no change", "work of separation": "an error in a change of 1.04 J/m², against a bar of 0.45 and 0.54 for predicting no change"}}, "known_limit": "Against measurements of liquid metals on crystals with a gap, this method's works of separation did worse than predicting no change. They are those of ideal, clean faces, and can be many times the measured ones, above all on diamond, SiC and nitrides.", "warnings": ["Only those faces of SrNb₂O₆ that have small cells were tried, so it may have one of lower energy.", "Nothing tests how far the two crystals would react in time, or whether this interface could be grown. Other faces, endings or oxygen contents can give very different values."], "caution": "Some of these results are doubtful; see the notes after them.", "substrate": {"formula": "SrNb2O6", "space_group": "P2_1/c", "lattice_lengths_A": [7.688, 5.586, 11.003], "face": "(011)", "cells_in_the_ending": 1, "outer_planes_before_relaxing": "Sr, SrO₂ at 0.4 Å, O₃ at 1.2 Å, Nb₂O₅ at 1.6 Å (the cut goes through a plane of Sr₂, and leaves it partly filled, with Sr)", "on_the_relaxed_bare_face": "each element's outermost atom lies at a depth of 0.0 Å for O, 0.0 Å for Sr and 1.3 Å for Nb", "hse06_gap_eV": 4.51, "r2scan_rvv10_gap_without_spin_orbit_coupling_eV": 3.51, "spin_orbit_coupling_included": true, "bare_ionisation_energy_eV": 6.38, "bare_electron_affinity_eV": 1.87}, "film": {"formula": "Ni3Sn4", "space_group": "C2/m", "lattice_lengths_A": [12.135, 4.041, 5.201], "face": "(001)", "cells_in_the_ending": 1, "outer_planes_before_relaxing": "NiSn, Sn at 0.7 Å, Ni at 1.7 Å, Sn at 2.6 Å", "on_the_relaxed_bare_face": "each element's outermost atom lies at a depth of 0.0 Å for Sn and 0.2 Å for Ni", "note": "The lattice lengths are the unstrained crystal's, and the bare levels the strained film's.", "bare_work_function_eV": 4.45}, "fit": "4 cells of Ni₃Sn₄(001) on 1 of SrNb₂O₆(011), with [010] along [100], in 94.9 Å² and 228 atoms; the film is strained by +1.7% and −4.9% in the plane and +2.4% along its normal", "values": {"electron_barrier_eV": 1.34, "hole_barrier_eV": 3.17, "work_of_separation_J_per_m2": 0.71, "shortest_distance_across_A": 1.93, "interface_dipole_eV": 1.24}, "standard_errors": {}, "definitions": {"electron_barrier_eV": "The substrate's conduction edge less the Fermi level.", "hole_barrier_eV": "The Fermi level less the substrate's valence edge.", "work_of_separation_J_per_m2": "The energy to part the interface into two relaxed slabs, with the film still strained.", "shortest_distance_across_A": "The shortest distance between an atom of the substrate and one of the film.", "interface_dipole_eV": "How far joining raises the film's levels against the substrate's, from where a common vacuum level puts them."}, "search": ["the learned potential PET-MAD, with D3's dispersion, relaxed 32 placings of 2 pairs of endings, and has a work of separation of 0.74 J/m² for this one", "SrNb₂O₆ ends, before relaxing and in one cell of its face, in Sr, SrO₂ at 0.4 Å, O₃ at 1.2 Å, Nb₂O₅ at 1.6 Å (the cut goes through a plane of Sr₂, and leaves it partly filled, with Sr)", "Ni₃Sn₄ ends, before relaxing and in one cell of its face, in NiSn, Sn at 0.7 Å, Ni at 1.7 Å, Sn at 2.6 Å"], "other_endings": ["in the same DFT with SrNb₂O₆ ending in another arrangement of the same planes, which ranks 0.04 J/m² behind: electron barrier 1.37 eV, hole barrier 3.14 eV, dipole +1.37 eV and work of separation 0.72 J/m², with a bare ionisation energy of 6.23 eV for SrNb₂O₆ and Ni–O nearest across (its joined cell's furthest atom, of Sr, moved 1.34 Å; less sure, for a rearranged joined cell)"], "bonding": "shortest distance across 1.93 Å (Ni–O, the film's atom first); contacts within 1.17 times their covalent radii and 0.7 Å of both atoms' shortest: Ni–O 2.1 per nm² at 1.93 Å, Ni–Sr 1.1 per nm² at 3.11 Å, Sn–Sr 4.2 per nm² at 3.26–3.50 Å, Sn–Nb 2.1 per nm² at 3.39 Å", "structure": {"cell_A": [[7.688, 0.0, 0.0], [0.068, 12.339, 0.0], [0.0, 0.0, 48.0]], "symbols": "Sr O Sr O O O O O O O Nb Nb O O Nb O Nb O O Nb O Nb O O Nb Nb O O O O O O O Sr O Sr Sr O Sr O O O O O O O Nb Nb O O Nb O Nb O O Nb O Nb O O Nb Nb O O O O O O O Sr O Sr Sr O Sr O O O O O O O Nb Nb O O Nb O Nb O O Nb O Nb O O Nb Nb O O O O O O O Sr O Sr Sr O Sr O O O O O O O Nb Nb O O Nb O Nb O O Nb O Nb O O Nb Nb O O O O O O O Sr O Sr Ni Sn Sn Ni Sn Sn Ni Ni Sn Sn Ni Sn Sn Ni Ni Sn Sn Ni Sn Sn Ni Ni Sn Sn Ni Sn Sn Ni Ni Sn Sn Ni Sn Sn Ni Ni Sn Sn Ni Sn Sn Ni Ni Sn Sn Ni Sn Sn Ni Ni Sn Sn Ni Sn Sn Ni Ni Sn Sn Ni Sn Sn Ni Ni Sn Sn Ni Sn Sn Ni Ni Sn Sn Ni Sn Sn Ni Ni Sn Sn Ni Sn Sn Ni", "substrate_atoms": 144, "positions_from_the_learned_potential_A": [[1.99, 1.76, 6.6], [3.6, 5.96, 6.59], [2.03, 7.79, 6.84], [0.42, 5.97, 6.59], [2.04, 10.53, 7.08], [3.7, 3.14, 7.46], [0.28, 3.14, 7.46], [4.09, 8.83, 7.79], [7.66, 8.84, 7.77], [5.85, 4.94, 8.13], [3.83, 10.87, 7.87], [0.08, 10.88, 7.87], [0.35, 0.37, 7.7], [3.62, 0.39, 7.73], [0.11, 4.96, 8.01], [5.86, 10.97, 7.64], [3.9, 4.95, 8.02], [5.85, 1.67, 8.75], [2.0, 5.09, 8.73], [4.05, 1.98, 9.23], [2.01, 8.25, 9.39], [0.03, 1.98, 9.25], [4.23, 6.47, 9.55], [7.48, 6.47, 9.55], [0.08, 8.26, 9.62], [4.04, 8.27, 9.63], [1.98, 1.92, 9.31], [0.31, 10.64, 9.66], [3.67, 10.63, 9.66], [7.54, 3.65, 10.02], [4.16, 3.65, 10.01], [5.86, 8.83, 10.0], [7.41, 0.94, 10.84], [5.85, 11.29, 10.89], [4.22, 0.96, 10.84], [5.85, 5.15, 11.12], [2.0, 4.28, 11.16], [3.57, 8.56, 11.58], [2.01, 10.66, 11.59], [0.43, 8.57, 11.58], [1.95, 0.75, 12.33], [3.65, 5.72, 12.46], [0.33, 5.72, 12.46], [4.2, 11.38, 12.72], [7.53, 11.38, 12.72], [5.83, 7.37, 12.79], [3.71, 1.16, 12.8], [7.64, 1.19, 12.83], [0.43, 3.02, 12.92], [3.5, 3.03, 12.95], [7.68, 7.5, 13.1], [5.8, 1.37, 13.12], [3.75, 7.51, 13.14], [5.84, 4.39, 13.62], [1.98, 7.64, 13.75], [4.08, 4.53, 14.22], [2.03, 10.66, 14.25], [0.15, 4.53, 14.26], [4.32, 9.01, 14.42], [7.39, 9.01, 14.45], [0.18, 10.84, 14.54], [4.11, 10.87, 14.57], [1.99, 4.66, 14.58], [0.3, 0.66, 14.64], [3.62, 0.66, 14.65], [7.49, 6.31, 14.9], [4.17, 6.32, 14.91], [5.88, 11.28, 15.04], [7.36, 3.52, 15.8], [5.8, 1.4, 15.8], [4.29, 3.55, 15.82], [5.84, 7.75, 16.16], [1.99, 6.81, 16.19], [3.54, 11.02, 16.53], [1.95, 0.82, 16.54], [0.46, 11.04, 16.55], [1.95, 3.28, 17.31], [3.65, 8.24, 17.44], [0.33, 8.25, 17.44], [4.14, 1.57, 17.7], [7.46, 1.57, 17.7], [5.83, 9.9, 17.77], [3.71, 3.69, 17.78], [7.64, 3.72, 17.81], [0.43, 5.55, 17.9], [3.5, 5.56, 17.93], [7.68, 10.03, 18.08], [5.8, 3.9, 18.1], [3.75, 10.04, 18.12], [5.84, 6.92, 18.6], [1.98, 10.17, 18.73], [4.08, 7.06, 19.2], [1.96, 0.85, 19.23], [0.15, 7.06, 19.25], [4.32, 11.53, 19.4], [7.39, 11.54, 19.43], [0.11, 1.03, 19.52], [4.04, 1.06, 19.55], [1.99, 7.19, 19.56], [0.3, 3.19, 19.62], [3.62, 3.19, 19.63], [7.49, 8.84, 19.88], [4.17, 8.85, 19.89], [5.81, 1.47, 20.02], [7.39, 6.01, 20.76], [5.81, 3.92, 20.75], [4.26, 6.01, 20.77], [5.83, 10.24, 21.21], [1.98, 9.4, 21.2], [3.5, 1.24, 21.52], [1.96, 3.33, 21.44], [0.38, 1.26, 21.52], [1.97, 5.8, 22.31], [3.69, 10.83, 22.43], [0.28, 10.83, 22.42], [4.11, 4.02, 22.68], [7.52, 4.01, 22.68], [5.78, 0.22, 22.99], [3.81, 6.33, 22.72], [0.09, 6.33, 22.72], [0.38, 8.13, 22.86], [3.57, 8.14, 22.86], [0.02, 0.24, 23.07], [5.81, 6.38, 22.94], [3.68, 0.24, 23.11], [5.83, 9.38, 23.77], [1.91, 0.43, 23.63], [3.93, 9.65, 24.37], [1.96, 3.61, 24.66], [7.73, 9.64, 24.37], [4.11, 1.85, 24.44], [7.46, 1.85, 24.46], [0.03, 3.71, 24.48], [3.94, 3.72, 24.48], [1.99, 9.65, 24.4], [0.2, 5.77, 24.56], [3.72, 5.78, 24.55], [7.52, 11.41, 24.93], [4.14, 11.42, 24.93], [5.8, 4.02, 25.1], [7.49, 8.64, 25.92], [5.81, 6.77, 25.43], [4.16, 8.65, 25.92], [5.77, 0.64, 25.68], [5.79, 4.33, 41.27], [0.02, 2.68, 41.41], [5.82, 12.14, 40.87], [5.78, 2.1, 39.82], [5.79, 4.47, 38.8], [7.69, 1.61, 38.23], [5.83, 12.23, 38.06], [0.07, 11.79, 36.4], [0.02, 3.85, 36.31], [5.77, 1.05, 35.63], [5.79, 3.41, 34.68], [0.07, 11.94, 33.74], [7.7, 2.97, 33.05], [5.77, 1.2, 32.96], [0.01, 0.76, 31.29], [5.83, 11.35, 31.13], [5.78, 2.36, 30.63], [5.79, 4.67, 29.57], [0.05, 0.89, 28.6], [7.71, 4.21, 27.88], [5.79, 2.52, 28.19], [3.9, 10.49, 41.27], [5.82, 8.85, 41.41], [3.87, 5.97, 40.87], [3.89, 8.27, 39.82], [3.91, 10.64, 38.8], [5.81, 7.78, 38.23], [3.88, 6.06, 38.06], [5.8, 5.62, 36.4], [5.82, 10.02, 36.31], [3.88, 7.22, 35.63], [3.9, 9.58, 34.68], [5.8, 5.77, 33.74], [5.81, 9.14, 33.05], [3.89, 7.37, 32.96], [5.81, 6.98, 31.3], [3.87, 5.23, 31.13], [3.85, 8.52, 30.44], [3.86, 10.87, 29.52], [5.81, 7.01, 28.69], [5.82, 10.34, 28.05], [3.93, 8.6, 27.82], [1.94, 4.33, 41.27], [3.86, 2.68, 41.41], [1.98, 12.14, 40.87], [1.93, 2.1, 39.82], [1.95, 4.47, 38.8], [3.85, 1.61, 38.23], [1.99, 12.23, 38.06], [3.91, 11.79, 36.4], [3.87, 3.85, 36.31], [1.92, 1.05, 35.63], [1.94, 3.41, 34.68], [3.91, 11.94, 33.74], [3.86, 2.97, 33.05], [1.93, 1.2, 32.96], [3.85, 0.76, 31.29], [1.99, 11.37, 31.16], [1.93, 2.39, 30.59], [1.95, 4.72, 29.54], [3.82, 0.89, 28.6], [3.87, 4.2, 27.88], [1.94, 2.53, 28.1], [7.74, 10.49, 41.27], [1.97, 8.85, 41.41], [7.71, 5.97, 40.87], [7.73, 8.27, 39.82], [0.06, 10.64, 38.8], [1.96, 7.78, 38.23], [7.72, 6.06, 38.06], [1.95, 5.62, 36.4], [1.98, 10.02, 36.31], [7.72, 7.22, 35.63], [0.05, 9.58, 34.68], [1.96, 5.77, 33.74], [1.97, 9.14, 33.05], [0.04, 7.37, 32.96], [1.96, 6.95, 31.28], [0.04, 5.23, 31.13], [0.09, 8.52, 30.44], [0.1, 10.87, 29.52], [1.97, 6.98, 28.45], [1.98, 10.29, 27.9], [7.71, 8.6, 27.82]], "relaxed_positions_A": [[1.99, 1.76, 6.6], [3.6, 5.96, 6.59], [2.03, 7.79, 6.84], [0.42, 5.97, 6.59], [2.04, 10.53, 7.08], [3.7, 3.14, 7.46], [0.28, 3.14, 7.46], [4.09, 8.83, 7.79], [7.66, 8.84, 7.77], [5.85, 4.94, 8.13], [3.83, 10.87, 7.87], [0.08, 10.88, 7.87], [0.35, 0.37, 7.7], [3.62, 0.39, 7.73], [0.11, 4.96, 8.01], [5.86, 10.97, 7.64], [3.9, 4.95, 8.02], [5.85, 1.67, 8.75], [2.0, 5.09, 8.73], [4.05, 1.98, 9.23], [2.01, 8.25, 9.39], [0.03, 1.98, 9.25], [4.23, 6.47, 9.55], [7.48, 6.47, 9.55], [0.08, 8.26, 9.62], [4.04, 8.27, 9.63], [1.98, 1.92, 9.31], [0.31, 10.64, 9.66], [3.67, 10.63, 9.66], [7.54, 3.65, 10.02], [4.16, 3.65, 10.01], [5.86, 8.83, 10.0], [7.41, 0.94, 10.84], [5.85, 11.29, 10.89], [4.22, 0.96, 10.84], [5.85, 5.15, 11.12], [2.0, 4.28, 11.16], [3.57, 8.56, 11.58], [2.01, 10.66, 11.59], [0.43, 8.57, 11.58], [1.95, 0.75, 12.33], [3.65, 5.72, 12.46], [0.33, 5.72, 12.46], [4.2, 11.38, 12.72], [7.53, 11.38, 12.72], [5.83, 7.37, 12.79], [3.71, 1.16, 12.8], [7.64, 1.19, 12.83], [0.43, 3.02, 12.92], [3.5, 3.03, 12.95], [7.68, 7.5, 13.1], [5.8, 1.37, 13.12], [3.75, 7.51, 13.14], [5.84, 4.39, 13.62], [1.98, 7.64, 13.75], [4.08, 4.53, 14.22], [2.03, 10.66, 14.25], [0.15, 4.53, 14.26], [4.32, 9.01, 14.42], [7.39, 9.01, 14.45], [0.18, 10.84, 14.54], [4.11, 10.87, 14.57], [1.99, 4.66, 14.58], [0.3, 0.66, 14.64], [3.62, 0.66, 14.65], [7.49, 6.31, 14.9], [4.17, 6.32, 14.91], [5.88, 11.28, 15.04], [7.36, 3.52, 15.8], [5.8, 1.4, 15.8], [4.29, 3.55, 15.82], [5.84, 7.75, 16.16], [1.99, 6.81, 16.19], [3.54, 11.02, 16.53], [1.95, 0.82, 16.54], [0.46, 11.04, 16.55], [1.95, 3.28, 17.31], [3.65, 8.24, 17.44], [0.33, 8.25, 17.44], [4.14, 1.57, 17.7], [7.46, 1.57, 17.7], [5.83, 9.9, 17.77], [3.71, 3.69, 17.78], [7.64, 3.72, 17.81], [0.43, 5.55, 17.9], [3.5, 5.56, 17.93], [7.68, 10.03, 18.08], [5.8, 3.9, 18.1], [3.75, 10.04, 18.12], [5.84, 6.92, 18.6], [1.98, 10.17, 18.73], [4.08, 7.06, 19.2], [1.96, 0.85, 19.23], [0.15, 7.06, 19.25], [4.32, 11.53, 19.4], [7.39, 11.54, 19.43], [0.11, 1.03, 19.52], [4.04, 1.06, 19.55], [1.99, 7.19, 19.56], [0.3, 3.19, 19.62], [3.62, 3.19, 19.63], [7.49, 8.84, 19.88], [4.17, 8.85, 19.89], [5.81, 1.47, 20.02], [7.38, 6.01, 20.76], [5.81, 3.91, 20.79], [4.27, 6.02, 20.77], [5.83, 10.24, 21.22], [1.98, 9.4, 21.21], [3.5, 1.24, 21.51], [1.96, 3.34, 21.46], [0.38, 1.26, 21.52], [1.97, 5.81, 22.3], [3.68, 10.84, 22.43], [0.29, 10.83, 22.42], [4.09, 4.03, 22.7], [7.54, 4.03, 22.7], [5.78, 0.22, 22.95], [3.8, 6.31, 22.73], [0.08, 6.31, 22.74], [0.37, 8.12, 22.86], [3.58, 8.13, 22.86], [0.01, 0.24, 23.08], [5.81, 6.36, 22.94], [3.68, 0.25, 23.12], [5.83, 9.4, 23.73], [1.91, 0.47, 23.64], [3.94, 9.65, 24.35], [1.96, 3.6, 24.7], [7.74, 9.64, 24.36], [4.14, 1.86, 24.42], [7.43, 1.86, 24.44], [0.03, 3.71, 24.51], [3.94, 3.72, 24.51], [1.99, 9.65, 24.39], [0.2, 5.78, 24.57], [3.72, 5.78, 24.56], [7.52, 11.42, 24.91], [4.15, 11.43, 24.91], [5.8, 4.03, 25.13], [7.45, 8.67, 25.9], [5.81, 6.76, 25.46], [4.2, 8.68, 25.91], [5.77, 0.63, 25.71], [5.78, 4.27, 41.28], [0.01, 2.62, 41.43], [5.82, 12.09, 40.88], [5.78, 2.04, 39.84], [5.79, 4.41, 38.81], [7.69, 1.56, 38.24], [5.83, 12.17, 38.08], [0.06, 11.73, 36.42], [0.02, 3.8, 36.33], [5.77, 1.0, 35.64], [5.78, 3.36, 34.7], [0.07, 11.89, 33.75], [7.7, 2.91, 33.06], [5.77, 1.15, 32.97], [0.01, 0.7, 31.29], [5.83, 11.31, 31.16], [5.78, 2.31, 30.64], [5.8, 4.62, 29.55], [0.05, 0.85, 28.6], [7.71, 4.18, 27.87], [5.78, 2.47, 28.21], [3.9, 10.44, 41.28], [5.81, 8.79, 41.43], [3.87, 5.92, 40.88], [3.89, 8.21, 39.84], [3.9, 10.58, 38.81], [5.8, 7.73, 38.24], [3.88, 6.0, 38.08], [5.8, 5.56, 36.42], [5.82, 9.97, 36.33], [3.88, 7.17, 35.64], [3.9, 9.53, 34.7], [5.8, 5.72, 33.75], [5.81, 9.08, 33.06], [3.88, 7.32, 32.97], [5.81, 6.94, 31.31], [3.88, 5.2, 31.11], [3.85, 8.48, 30.46], [3.88, 10.84, 29.58], [5.82, 6.99, 28.72], [5.82, 10.39, 28.06], [3.93, 8.64, 27.82], [1.94, 4.27, 41.28], [3.86, 2.62, 41.43], [1.98, 12.09, 40.88], [1.93, 2.04, 39.84], [1.95, 4.41, 38.81], [3.85, 1.56, 38.24], [1.99, 12.17, 38.08], [3.91, 11.73, 36.42], [3.87, 3.8, 36.33], [1.92, 1.0, 35.64], [1.94, 3.36, 34.7], [3.91, 11.89, 33.75], [3.86, 2.91, 33.06], [1.93, 1.15, 32.97], [3.85, 0.7, 31.29], [1.99, 11.33, 31.19], [1.93, 2.34, 30.6], [1.95, 4.67, 29.54], [3.82, 0.85, 28.6], [3.86, 4.18, 27.87], [1.94, 2.49, 28.14], [7.74, 10.44, 41.28], [1.97, 8.79, 41.43], [7.71, 5.92, 40.88], [7.73, 8.21, 39.84], [0.06, 10.58, 38.81], [1.96, 7.73, 38.24], [7.72, 6.0, 38.08], [1.95, 5.56, 36.42], [1.98, 9.97, 36.33], [7.72, 7.17, 35.64], [0.05, 9.53, 34.7], [1.96, 5.72, 33.75], [1.97, 9.08, 33.06], [0.04, 7.32, 32.97], [1.96, 6.9, 31.27], [0.03, 5.2, 31.11], [0.09, 8.48, 30.46], [0.09, 10.85, 29.58], [1.97, 6.96, 28.47], [1.98, 10.31, 27.99], [7.71, 8.64, 27.82]], "largest_force_eV_per_A": 0.023}, "notes_on_the_results": {"warnings": ["SrNb₂O₆'s bare levels, and so the dipole, are those of its partly filled plane, and may be far from a real surface's. So may the line-up, where the crystals hardly bond."]}, "run_times": ["structure search with the learned potential PET-MAD and D3 (228 atoms): 661 s on 16 vCPUs (AMD EPYC).", "r²SCAN+rVV10 potentials and edges of a bulk crystal in our DFT code (36 atoms): 17 s on 16 vCPUs (AMD EPYC).", "HSE06 band edges of a bulk crystal in our DFT code (36 atoms): 12 s on 60 vCPUs (AMD EPYC).", "r²SCAN+rVV10 relaxation of a slab in our DFT code, 5 runs (84 to 228 atoms): 117 to 1,189 s each on 16 vCPUs (AMD EPYC).", "r²SCAN+rVV10 single point of a slab in our DFT code, 2 runs (228 atoms): 394 to 532 s each on 60 vCPUs (AMD EPYC, Intel Xeon).", "r²SCAN+rVV10 single point of a slab in our DFT code, 3 runs (84 to 144 atoms): 173 to 252 s each on 16 vCPUs (AMD EPYC)."]}